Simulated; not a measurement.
{"material": "Pnma GeS(100) on P2₁/c La₂Si₂O₇(001)", "family": "junctions of semiconductors and insulators", "design": {"substrate": "La2Si2O7", "film": "GeS", "fit": 1}, "method": "One abrupt interface between two stoichiometric slabs in vacuum, at 0 K, with the film strained to the substrate. Indices are on the axes of each space group's standard setting. Each crystal was relaxed beforehand in r²SCAN+rVV10 in VASP. The learned potential PET-MAD ranked its faces and endings, and with D3 chose the arrangement, and but for magnetic metals and some other magnets set the film's thinning and inner displacements and each slab's far face, which DFT holds as they are. r²SCAN+rVV10 in our DFT code (PAW, 480 eV, dipole correction) relaxed up to 6 Å on each side of the interface, and the same atoms of each slab alone, for up to three pairs of endings. The values are those of the pair with the highest work of separation less the cost of its two cuts, which is the potential's less what the bare slabs gain in DFT. Band edges are those of the unstrained bulk crystals in HSE06, plus any spin–orbit shift from r²SCAN in VASP, lined up by the atoms' potentials in each slab's middle, and followed to the interface along any field there.", "check_against_measurements": {"summary": "The valence offsets were compared with published measurements on 103 pairs, whatever face was measured, and the conduction offsets on 40, many of them derived from measured gaps. They were 0.91 and 0.93 eV off (root mean square). Half of the valence offsets were within 0.38 eV, but 19 missed by over 1 eV, and the worst by 3.9 eV. Sorted afterwards, those with a face that is said to be made neutral by a partly filled plane, or with a warning of a field, did no better than predicting no change, and those with a gap of over 6 eV were about 1.2 eV off. The work and the dipole are unchecked. About a fifth of the library was added after this comparison: most of its magnets, ordered alloys and semimetals, every crystal of over 24 atoms, and those with Pr, Nd or a noble gas.", "properties": {"valence offset": {"bar": "missed, with a mean error in a change of 0.92 eV, against a bar of 0.35 and 1.76 for predicting no change", "least_change_taken_as_resolved": "0.95 eV"}, "conduction offset": {"bar": "missed, with a mean error in a change of 0.70 eV, against a bar of 0.35 and 1.42 for predicting no change", "least_change_taken_as_resolved": "0.95 eV"}}}, "warnings": ["Only those faces of La₂Si₂O₇ that have small cells were tried, so it may have one of lower energy.", "Nothing tests how far the two crystals would react in time, or whether this interface could be grown. Other faces, endings or oxygen contents can give very different values."], "substrate": {"formula": "La2Si2O7", "space_group": "P2_1/c", "lattice_lengths_A": [5.424, 8.746, 14.177], "face": "(001)", "cells_in_the_ending": 1, "outer_planes_before_relaxing": "LaO, O at 0.4 Å, SiO at 1.2 Å, LaO₂ at 2.4 Å", "on_the_relaxed_bare_face": "each element's outermost atom lies at a depth of 0.0 Å for O, 0.5 Å for La and 1.0 Å for Si", "hse06_gap_eV": 6.95, "r2scan_rvv10_gap_without_spin_orbit_coupling_eV": 5.57, "spin_orbit_coupling_included": true, "bare_ionisation_energy_eV": 6.51, "bare_electron_affinity_eV": -0.44}, "film": {"formula": "GeS", "space_group": "Pnma", "lattice_lengths_A": [10.519, 3.602, 4.409], "face": "(100)", "cells_in_the_ending": 1, "outer_planes_before_relaxing": "GeS, GeS at 2.5 Å", "on_the_relaxed_bare_face": "each element's outermost atom lies at a depth of 0.0 Å for Ge and 0.3 Å for S", "note": "The lattice lengths are the unstrained crystal's, and the bare levels the strained film's.", "hse06_gap_eV": 1.69, "r2scan_rvv10_gap_without_spin_orbit_coupling_eV": 1.3, "spin_orbit_coupling_included": true, "bare_ionisation_energy_eV": 5.15, "bare_electron_affinity_eV": 3.46}, "fit": "6 cells of GeS(100) on 2 of La₂Si₂O₇(001), with [001] along [010], in 94.9 Å² and 252 atoms; the film is strained by +0.4% and −0.8% in the plane and +0.2% along its normal", "values": {"valence_offset_eV": 2.75, "conduction_offset_eV": -2.51, "work_of_separation_J_per_m2": 0.6, "shortest_distance_across_A": 1.96, "interface_dipole_eV": 1.39, "alignment": "straddling (type I), with the lower conduction edge in GeS and the higher valence edge in GeS"}, "standard_errors": {}, "definitions": {"valence_offset_eV": "The film's valence edge less the substrate's.", "conduction_offset_eV": "The film's conduction edge less the substrate's.", "work_of_separation_J_per_m2": "The energy to part the interface into two relaxed slabs, with the film still strained.", "shortest_distance_across_A": "The shortest distance between an atom of the substrate and one of the film.", "interface_dipole_eV": "How far joining raises the film's levels against the substrate's, from where a common vacuum level puts them."}, "search": ["the learned potential PET-MAD, with D3's dispersion, relaxed 32 placings of 2 pairs of endings, and has a work of separation of 0.66 J/m² for this one", "La₂Si₂O₇ ends, before relaxing and in one cell of its face, in LaO, O at 0.4 Å, SiO at 1.2 Å, LaO₂ at 2.4 Å", "GeS ends, before relaxing and in one cell of its face, in GeS, GeS at 2.5 Å"], "other_endings": ["in the same DFT with La₂Si₂O₇ ending in LaO₂, SiO at 0.9 Å, LaO₂ at 2.1 Å, O₂ at 2.4 Å, which ranks 0.02 J/m² behind: valence offset +2.53 eV, conduction offset −2.73 eV, dipole −0.32 eV and work of separation 0.44 J/m², with a bare ionisation energy of 8.00 eV for La₂Si₂O₇ and Ge–O nearest across (its joined cell's furthest atom, of O, moved 0.88 Å; less sure, for a rearranged bare slab)"], "bonding": "shortest distance across 1.96 Å (Ge–O, the film's atom first); contacts within 1.17 times their covalent radii and 0.7 Å of both atoms' shortest: Ge–O 2.1 per nm² at 1.96–2.00 Å, S–La 3.2 per nm² at 2.99–3.31 Å, Ge–La 4.2 per nm² at 3.24–3.60 Å", "structure": {"cell_A": [[0.0, 8.746, 0.0], [-10.849, 0.0, 0.0], [0.0, 0.0, 60.48]], "symbols": "La O O Si O O La O O O Si Si O O O La O O Si La O O O O La Si O O La O O O Si Si O O O La O O Si La O O O O La Si O O La O O O Si Si O O O La O O Si O O La La O O Si O O La O O O Si Si O O O La O O Si La O O O O La Si O O La O O O Si Si O O O La O O Si La O O O O La Si O O La O O O Si Si O O O La O O Si O O La Ge S S Ge Ge S S Ge Ge S S Ge Ge S S Ge Ge S S Ge Ge S S Ge Ge S S Ge Ge S S Ge Ge S S Ge Ge S S Ge Ge S S Ge Ge S S Ge Ge S S Ge Ge S S Ge Ge S S Ge Ge S S Ge Ge S S Ge Ge S S Ge Ge S S Ge Ge S S Ge Ge S S Ge Ge S S Ge Ge S S Ge Ge S S Ge Ge S S Ge Ge S S Ge Ge S S Ge Ge S S Ge Ge S S Ge Ge S S Ge", "substrate_atoms": 132, "positions_from_the_learned_potential_A": [[-3.93, 5.6, 7.29], [-5.43, 4.09, 7.04], [-2.68, 3.84, 7.21], [-1.32, 4.25, 7.94], [-1.51, 5.89, 8.17], [-4.21, 6.73, 9.34], [-1.24, 7.78, 9.57], [-5.35, 1.0, 9.63], [-1.13, 3.49, 9.37], [-2.42, 1.15, 9.96], [-1.08, 2.06, 10.14], [-4.02, 6.58, 10.94], [-2.67, 7.33, 11.43], [-4.04, 5.04, 11.42], [-5.28, 7.41, 11.58], [-4.01, 0.99, 11.69], [-0.74, 2.29, 11.72], [-3.46, 2.87, 12.86], [-3.85, 4.43, 12.92], [-1.22, 7.08, 13.61], [-2.62, 5.11, 13.73], [-5.21, 4.67, 13.8], [-2.7, 0.29, 13.9], [-5.29, 0.74, 13.96], [-1.26, 2.7, 14.09], [-4.05, 0.06, 14.78], [-4.44, 7.25, 14.84], [-1.64, 6.43, 15.91], [-3.93, 5.32, 15.96], [-2.65, 3.1, 16.1], [-3.88, 0.69, 16.27], [-5.24, 3.02, 16.35], [-3.88, 2.23, 16.78], [-1.36, 6.52, 17.49], [-5.42, 5.73, 17.91], [-1.35, 8.06, 18.0], [-2.58, 5.65, 18.17], [-1.31, 3.43, 18.31], [-3.59, 2.32, 18.36], [-0.79, 1.5, 19.43], [-1.18, 8.68, 19.49], [-3.98, 6.04, 20.18], [-5.38, 8.01, 20.3], [-2.54, 8.45, 20.37], [-0.03, 4.08, 20.47], [-2.62, 3.64, 20.53], [-4.01, 1.67, 20.66], [-1.39, 4.33, 21.34], [-1.8, 5.87, 21.37], [-4.49, 6.47, 22.48], [-1.23, 7.79, 22.52], [-5.41, 1.33, 22.73], [-1.21, 3.73, 22.86], [-2.59, 1.46, 22.86], [-1.23, 2.2, 23.36], [-4.09, 6.68, 24.04], [-2.82, 7.68, 24.24], [-3.75, 5.24, 24.71], [-5.29, 7.63, 24.63], [-4.04, 0.93, 24.7], [-1.04, 2.02, 24.96], [-3.61, 2.89, 26.01], [-3.94, 4.5, 26.13], [-2.77, 4.93, 27.21], [-5.38, 4.81, 26.7], [-1.39, 2.97, 27.1], [-9.35, 5.6, 7.29], [-0.0, 4.09, 7.04], [-8.11, 3.84, 7.21], [-6.74, 4.25, 7.94], [-6.93, 5.89, 8.17], [-9.63, 6.73, 9.34], [-6.67, 7.78, 9.57], [-10.78, 1.0, 9.63], [-6.56, 3.49, 9.37], [-7.84, 1.15, 9.96], [-6.5, 2.06, 10.14], [-9.45, 6.58, 10.94], [-8.1, 7.33, 11.43], [-9.46, 5.04, 11.42], [-10.71, 7.41, 11.58], [-9.44, 0.99, 11.69], [-6.16, 2.29, 11.72], [-8.88, 2.87, 12.86], [-9.27, 4.43, 12.92], [-6.65, 7.08, 13.61], [-8.04, 5.11, 13.73], [-10.63, 4.67, 13.8], [-8.12, 0.29, 13.9], [-10.71, 0.74, 13.96], [-6.68, 2.7, 14.09], [-9.48, 0.06, 14.78], [-9.87, 7.25, 14.84], [-7.07, 6.43, 15.91], [-9.35, 5.32, 15.96], [-8.08, 3.1, 16.1], [-9.31, 0.69, 16.27], [-10.67, 3.02, 16.35], [-9.3, 2.23, 16.78], [-6.78, 6.52, 17.49], [-10.84, 5.73, 17.91], [-6.78, 8.06, 18.0], [-8.01, 5.65, 18.17], [-6.73, 3.43, 18.31], [-9.02, 2.32, 18.36], [-6.22, 1.5, 19.43], [-6.61, 8.68, 19.49], [-9.41, 6.04, 20.18], [-10.8, 8.01, 20.3], [-7.96, 8.45, 20.37], [-5.46, 4.08, 20.47], [-8.05, 3.64, 20.53], [-9.44, 1.67, 20.66], [-6.81, 4.32, 21.34], [-7.22, 5.86, 21.39], [-9.93, 6.51, 22.48], [-6.66, 7.74, 22.58], [-10.82, 1.36, 22.71], [-6.64, 3.71, 22.85], [-8.01, 1.41, 22.86], [-6.67, 2.17, 23.36], [-9.63, 6.69, 24.07], [-8.28, 7.55, 24.31], [-9.74, 5.23, 24.77], [-10.77, 7.75, 24.59], [-9.44, 0.95, 24.72], [-6.5, 2.03, 24.97], [-9.27, 2.92, 26.08], [-9.45, 4.55, 26.21], [-8.12, 5.1, 26.88], [-10.74, 4.75, 27.21], [-6.87, 3.25, 27.05], [-8.61, 3.72, 53.44], [-6.8, 2.12, 53.13], [-8.61, 4.29, 51.1], [-6.8, 5.89, 50.8], [-8.61, 2.53, 48.07], [-6.8, 4.12, 47.78], [-8.61, 6.31, 45.7], [-6.8, 4.72, 45.41], [-8.61, 3.58, 42.8], [-6.8, 1.99, 42.5], [-8.61, 4.18, 40.43], [-6.8, 5.77, 40.14], [-8.61, 2.53, 37.52], [-6.8, 4.12, 37.23], [-8.61, 6.31, 35.16], [-6.8, 4.72, 34.86], [-8.63, 3.7, 32.05], [-6.8, 2.06, 31.86], [-8.57, 4.21, 29.69], [-6.8, 5.95, 29.51], [-8.61, 8.09, 53.44], [-6.8, 6.49, 53.13], [-8.61, 8.66, 51.1], [-6.8, 1.52, 50.8], [-8.61, 6.9, 48.07], [-6.8, 8.5, 47.78], [-8.61, 1.94, 45.7], [-6.8, 0.34, 45.41], [-8.61, 7.95, 42.8], [-6.8, 6.36, 42.5], [-8.61, 8.55, 40.43], [-6.8, 1.39, 40.14], [-8.61, 6.9, 37.52], [-6.8, 8.5, 37.23], [-8.61, 1.94, 35.16], [-6.8, 0.34, 34.86], [-8.69, 7.92, 32.26], [-6.79, 6.39, 31.88], [-8.64, 8.59, 29.83], [-6.8, 1.35, 29.65], [-1.38, 3.72, 53.44], [-10.42, 2.12, 53.13], [-1.38, 4.29, 51.1], [-10.42, 5.89, 50.8], [-1.38, 2.53, 48.07], [-10.42, 4.12, 47.78], [-1.38, 6.31, 45.7], [-10.42, 4.72, 45.41], [-1.38, 3.58, 42.8], [-10.42, 1.99, 42.5], [-1.38, 4.18, 40.43], [-10.42, 5.77, 40.14], [-1.38, 2.53, 37.52], [-10.42, 4.12, 37.23], [-1.38, 6.31, 35.16], [-10.42, 4.72, 34.86], [-1.38, 3.68, 32.15], [-10.43, 2.06, 31.79], [-1.38, 4.3, 29.78], [-10.4, 5.72, 28.96], [-1.38, 8.09, 53.44], [-10.42, 6.49, 53.13], [-1.38, 8.66, 51.1], [-10.42, 1.52, 50.8], [-1.38, 6.9, 48.07], [-10.42, 8.5, 47.78], [-1.38, 1.94, 45.7], [-10.42, 0.34, 45.41], [-1.38, 7.95, 42.8], [-10.42, 6.36, 42.5], [-1.38, 8.55, 40.43], [-10.42, 1.39, 40.14], [-1.38, 6.9, 37.52], [-10.42, 8.5, 37.23], [-1.38, 1.94, 35.16], [-10.42, 0.34, 34.86], [-1.38, 7.89, 32.25], [-10.42, 6.38, 31.9], [-1.38, 8.56, 29.79], [-10.45, 1.38, 29.54], [-5.0, 3.72, 53.44], [-3.18, 2.12, 53.13], [-4.99, 4.29, 51.1], [-3.18, 5.89, 50.8], [-5.0, 2.53, 48.07], [-3.19, 4.12, 47.78], [-5.0, 6.31, 45.7], [-3.19, 4.72, 45.41], [-4.99, 3.58, 42.8], [-3.19, 1.99, 42.5], [-4.99, 4.18, 40.43], [-3.19, 5.77, 40.14], [-5.0, 2.53, 37.52], [-3.19, 4.12, 37.23], [-5.0, 6.31, 35.16], [-3.19, 4.72, 34.86], [-4.98, 3.71, 32.02], [-3.18, 2.07, 31.8], [-5.03, 4.2, 29.65], [-3.18, 5.76, 28.96], [-5.0, 8.09, 53.44], [-3.18, 6.49, 53.13], [-4.99, 8.66, 51.1], [-3.18, 1.52, 50.8], [-5.0, 6.9, 48.07], [-3.19, 8.5, 47.78], [-5.0, 1.94, 45.7], [-3.19, 0.34, 45.41], [-4.99, 7.95, 42.8], [-3.19, 6.36, 42.5], [-4.99, 8.55, 40.43], [-3.19, 1.39, 40.14], [-5.0, 6.9, 37.52], [-3.19, 8.5, 37.23], [-5.0, 1.94, 35.16], [-3.19, 0.34, 34.86], [-4.91, 7.93, 32.27], [-3.18, 6.39, 31.93], [-4.96, 8.61, 29.82], [-3.15, 1.39, 29.55]], "relaxed_positions_A": [[-3.93, 5.6, 7.29], [-5.43, 4.09, 7.04], [-2.68, 3.84, 7.21], [-1.32, 4.25, 7.94], [-1.51, 5.89, 8.17], [-4.21, 6.73, 9.34], [-1.24, 7.78, 9.57], [-5.35, 1.0, 9.63], [-1.13, 3.49, 9.37], [-2.42, 1.15, 9.96], [-1.08, 2.06, 10.14], [-4.02, 6.58, 10.94], [-2.67, 7.33, 11.43], [-4.04, 5.04, 11.42], [-5.28, 7.41, 11.58], [-4.01, 0.99, 11.69], [-0.74, 2.29, 11.72], [-3.46, 2.87, 12.86], [-3.85, 4.43, 12.92], [-1.22, 7.08, 13.61], [-2.62, 5.11, 13.73], [-5.21, 4.67, 13.8], [-2.7, 0.29, 13.9], [-5.29, 0.74, 13.96], [-1.26, 2.7, 14.09], [-4.05, 0.06, 14.78], [-4.44, 7.25, 14.84], [-1.64, 6.43, 15.91], [-3.93, 5.32, 15.96], [-2.65, 3.1, 16.1], [-3.88, 0.69, 16.27], [-5.24, 3.02, 16.35], [-3.88, 2.23, 16.78], [-1.36, 6.52, 17.49], [-5.42, 5.73, 17.91], [-1.35, 8.06, 18.0], [-2.58, 5.65, 18.17], [-1.31, 3.43, 18.31], [-3.59, 2.32, 18.36], [-0.79, 1.5, 19.43], [-1.18, 8.68, 19.49], [-3.98, 6.04, 20.18], [-5.38, 8.01, 20.3], [-2.54, 8.45, 20.37], [-0.03, 4.08, 20.47], [-2.62, 3.64, 20.53], [-4.01, 1.67, 20.66], [-1.39, 4.32, 21.34], [-1.79, 5.88, 21.38], [-4.48, 6.49, 22.49], [-1.23, 7.8, 22.52], [-5.41, 1.33, 22.76], [-1.21, 3.73, 22.86], [-2.6, 1.44, 22.86], [-1.24, 2.19, 23.35], [-4.09, 6.68, 24.05], [-2.81, 7.67, 24.26], [-3.76, 5.23, 24.72], [-5.28, 7.63, 24.65], [-4.03, 0.92, 24.72], [-1.07, 2.01, 24.96], [-3.62, 2.9, 26.03], [-3.95, 4.51, 26.15], [-2.77, 4.95, 27.22], [-5.38, 4.83, 26.74], [-1.35, 3.02, 27.05], [-9.35, 5.6, 7.29], [-0.0, 4.09, 7.04], [-8.11, 3.84, 7.21], [-6.74, 4.25, 7.94], [-6.93, 5.89, 8.17], [-9.63, 6.73, 9.34], [-6.67, 7.78, 9.57], [-10.78, 1.0, 9.63], [-6.56, 3.49, 9.37], [-7.84, 1.15, 9.96], [-6.5, 2.06, 10.14], [-9.45, 6.58, 10.94], [-8.1, 7.33, 11.43], [-9.46, 5.04, 11.42], [-10.71, 7.41, 11.58], [-9.44, 0.99, 11.69], [-6.16, 2.29, 11.72], [-8.88, 2.87, 12.86], [-9.27, 4.43, 12.92], [-6.65, 7.08, 13.61], [-8.04, 5.11, 13.73], [-10.63, 4.67, 13.8], [-8.12, 0.29, 13.9], [-10.71, 0.74, 13.96], [-6.68, 2.7, 14.09], [-9.48, 0.06, 14.78], [-9.87, 7.25, 14.84], [-7.07, 6.43, 15.91], [-9.35, 5.32, 15.96], [-8.08, 3.1, 16.1], [-9.31, 0.69, 16.27], [-10.67, 3.02, 16.35], [-9.3, 2.23, 16.78], [-6.78, 6.52, 17.49], [-10.84, 5.73, 17.91], [-6.78, 8.06, 18.0], [-8.01, 5.65, 18.17], [-6.73, 3.43, 18.31], [-9.02, 2.32, 18.36], [-6.22, 1.5, 19.43], [-6.61, 8.68, 19.49], [-9.41, 6.04, 20.18], [-10.8, 8.01, 20.3], [-7.96, 8.45, 20.37], [-5.46, 4.08, 20.47], [-8.05, 3.64, 20.53], [-9.44, 1.67, 20.66], [-6.81, 4.31, 21.34], [-7.22, 5.87, 21.4], [-9.94, 6.53, 22.49], [-6.66, 7.75, 22.58], [-10.82, 1.36, 22.72], [-6.64, 3.71, 22.86], [-8.02, 1.41, 22.87], [-6.68, 2.18, 23.37], [-9.63, 6.71, 24.07], [-8.27, 7.55, 24.31], [-9.74, 5.24, 24.77], [-10.76, 7.77, 24.62], [-9.44, 0.96, 24.73], [-6.55, 2.04, 24.99], [-9.37, 2.94, 26.13], [-9.47, 4.59, 26.22], [-8.13, 5.12, 26.89], [-10.75, 4.86, 27.21], [-6.88, 3.28, 27.05], [-8.6, 3.76, 53.35], [-6.79, 2.16, 53.05], [-8.6, 4.34, 51.01], [-6.79, 5.93, 50.71], [-8.6, 2.57, 47.98], [-6.79, 4.17, 47.69], [-8.6, 6.35, 45.61], [-6.8, 4.76, 45.32], [-8.6, 3.63, 42.71], [-6.79, 2.03, 42.42], [-8.6, 4.22, 40.34], [-6.79, 5.81, 40.05], [-8.6, 2.57, 37.44], [-6.79, 4.17, 37.14], [-8.6, 6.35, 35.07], [-6.8, 4.76, 34.77], [-8.62, 3.69, 32.05], [-6.8, 2.05, 31.85], [-8.56, 4.18, 29.69], [-6.8, 5.9, 29.51], [-8.6, 8.14, 53.35], [-6.79, 6.54, 53.05], [-8.6, 8.71, 51.01], [-6.79, 1.56, 50.71], [-8.6, 6.95, 47.98], [-6.79, 8.54, 47.69], [-8.6, 1.98, 45.61], [-6.8, 0.39, 45.32], [-8.6, 8.0, 42.71], [-6.79, 6.41, 42.42], [-8.6, 8.59, 40.34], [-6.79, 1.44, 40.05], [-8.6, 6.95, 37.44], [-6.79, 8.54, 37.14], [-8.6, 1.98, 35.07], [-6.8, 0.39, 34.77], [-8.68, 7.88, 32.25], [-6.79, 6.35, 31.89], [-8.63, 8.57, 29.8], [-6.8, 1.33, 29.64], [-1.37, 3.76, 53.35], [-10.41, 2.16, 53.05], [-1.37, 4.34, 51.01], [-10.41, 5.93, 50.71], [-1.37, 2.57, 47.98], [-10.41, 4.17, 47.69], [-1.37, 6.35, 45.61], [-10.41, 4.76, 45.32], [-1.37, 3.63, 42.71], [-10.41, 2.03, 42.42], [-1.37, 4.22, 40.34], [-10.41, 5.81, 40.05], [-1.37, 2.57, 37.44], [-10.41, 4.17, 37.14], [-1.37, 6.35, 35.07], [-10.41, 4.76, 34.77], [-1.37, 3.69, 32.13], [-10.43, 2.07, 31.8], [-1.37, 4.26, 29.77], [-10.4, 5.71, 28.99], [-1.37, 8.14, 53.35], [-10.41, 6.54, 53.05], [-1.37, 8.71, 51.01], [-10.41, 1.56, 50.71], [-1.37, 6.95, 47.98], [-10.41, 8.54, 47.69], [-1.37, 1.98, 45.61], [-10.41, 0.39, 45.32], [-1.37, 8.0, 42.71], [-10.41, 6.41, 42.42], [-1.37, 8.59, 40.34], [-10.41, 1.44, 40.05], [-1.37, 6.95, 37.44], [-10.41, 8.54, 37.14], [-1.37, 1.98, 35.07], [-10.41, 0.39, 34.77], [-1.37, 7.83, 32.27], [-10.41, 6.33, 31.92], [-1.37, 8.51, 29.83], [-10.46, 1.34, 29.56], [-4.99, 3.76, 53.35], [-3.18, 2.16, 53.05], [-4.98, 4.34, 51.01], [-3.18, 5.93, 50.71], [-4.99, 2.57, 47.98], [-3.18, 4.17, 47.69], [-4.99, 6.35, 45.61], [-3.18, 4.76, 45.32], [-4.99, 3.63, 42.71], [-3.18, 2.03, 42.42], [-4.99, 4.22, 40.34], [-3.18, 5.81, 40.05], [-4.99, 2.57, 37.44], [-3.18, 4.17, 37.14], [-4.99, 6.35, 35.07], [-3.18, 4.76, 34.77], [-4.97, 3.7, 32.01], [-3.17, 2.07, 31.8], [-5.04, 4.17, 29.65], [-3.18, 5.73, 28.97], [-4.99, 8.14, 53.35], [-3.18, 6.54, 53.05], [-4.98, 8.71, 51.01], [-3.18, 1.56, 50.71], [-4.99, 6.95, 47.98], [-3.18, 8.54, 47.69], [-4.99, 1.98, 45.61], [-3.18, 0.39, 45.32], [-4.99, 8.0, 42.71], [-3.18, 6.41, 42.42], [-4.99, 8.59, 40.34], [-3.18, 1.44, 40.05], [-4.99, 6.95, 37.44], [-3.18, 8.54, 37.14], [-4.99, 1.98, 35.07], [-3.18, 0.39, 34.77], [-4.91, 7.88, 32.25], [-3.18, 6.33, 31.93], [-4.96, 8.58, 29.8], [-3.13, 1.35, 29.56]], "largest_force_eV_per_A": 0.078}, "run_times": ["structure search with the learned potential PET-MAD and D3 (252 atoms): 843 s on 16 vCPUs (AMD EPYC).", "r²SCAN+rVV10 potentials and edges of a bulk crystal in our DFT code, 2 runs (8 to 44 atoms): 6 to 11 s each on 16 vCPUs (AMD EPYC, Intel Xeon).", "HSE06 band edges of a bulk crystal in our DFT code (44 atoms): 19 s on 60 vCPUs (AMD EPYC).", "HSE06 band edges of a bulk crystal in our DFT code (8 atoms): 6 s on 16 vCPUs (AMD EPYC).", "r²SCAN+rVV10 relaxation of a slab in our DFT code, 5 runs (120 to 252 atoms): 94 to 1,911 s each on 16 vCPUs (AMD EPYC, Intel Xeon).", "r²SCAN+rVV10 single point of a slab in our DFT code, 2 runs (252 atoms): 240 to 268 s each on 60 vCPUs (AMD EPYC, Intel Xeon).", "r²SCAN+rVV10 single point of a slab in our DFT code, 3 runs (120 to 132 atoms): 79 to 90 s each on 16 vCPUs (AMD EPYC)."]}